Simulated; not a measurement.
{"material": "P-3m1 PtS₂(0001) on R-3c TeO₃(0001)", "family": "junctions of semiconductors and insulators", "design": {"substrate": "TeO3", "film": "PtS2", "fit": 1}, "method": "One abrupt interface between two stoichiometric slabs in vacuum, at 0 K, with the film strained to the substrate. Indices are on the axes of each space group's standard setting. Each crystal was relaxed beforehand in r²SCAN+rVV10 in VASP. The learned potential PET-MAD ranked its faces and endings, and with D3 chose the arrangement, and but for magnetic metals and some other magnets set the film's thinning and inner displacements and each slab's far face, which DFT holds as they are. r²SCAN+rVV10 in our DFT code (PAW, 480 eV, dipole correction) relaxed up to 6 Å on each side of the interface, and the same atoms of each slab alone, for up to three pairs of endings. The values are those of the pair with the highest work of separation less the cost of its two cuts, which is the potential's less what the bare slabs gain in DFT. Band edges are those of the unstrained bulk crystals in HSE06, plus any spin–orbit shift from r²SCAN in VASP, lined up by the atoms' potentials in each slab's middle, and followed to the interface along any field there.", "check_against_measurements": {"summary": "The valence offsets were compared with published measurements on 103 pairs, whatever face was measured, and the conduction offsets on 40, many of them derived from measured gaps. They were 0.91 and 0.93 eV off (root mean square). Half of the valence offsets were within 0.38 eV, but 19 missed by over 1 eV, and the worst by 3.9 eV. Sorted afterwards, those with a face that is said to be made neutral by a partly filled plane, or with a warning of a field, did no better than predicting no change, and those with a gap of over 6 eV were about 1.2 eV off. The work and the dipole are unchecked. About a fifth of the library was added after this comparison: most of its magnets, ordered alloys and semimetals, every crystal of over 24 atoms, and those with Pr, Nd or a noble gas.", "properties": {"valence offset": {"bar": "missed, with a mean error in a change of 0.92 eV, against a bar of 0.35 and 1.76 for predicting no change", "least_change_taken_as_resolved": "0.95 eV"}, "conduction offset": {"bar": "missed, with a mean error in a change of 0.70 eV, against a bar of 0.35 and 1.42 for predicting no change", "least_change_taken_as_resolved": "0.95 eV"}}}, "known_limit": "Our DFT code often warns that a k-mesh, which is shifted off Γ, lacks the crystal's symmetry. For 107 bulk crystals with that warning, the HSE06 gaps were within 0.1 eV of VASP's. Its effect on the slabs is untested.", "warnings": ["Nothing tests how far the two crystals would react in time, or whether this interface could be grown. Other faces, endings or oxygen contents can give very different values."], "caution": "Some of these results are doubtful; see the notes after them.", "substrate": {"formula": "TeO3", "space_group": "R-3c", "lattice_lengths_A": [4.883, 4.883, 13.041], "face": "(0001)", "cells_in_the_ending": 2, "outer_planes_before_relaxing": "O₃, Te₂ at 1.1 Å, O₆ at 2.2 Å", "on_the_relaxed_bare_face": "each element's outermost atom lies at a depth of 0.0 Å for O and 1.4 Å for Te", "hse06_gap_eV": 3.15, "r2scan_rvv10_gap_without_spin_orbit_coupling_eV": 2.13, "spin_orbit_coupling_included": true, "bare_ionisation_energy_eV": 11.22, "bare_electron_affinity_eV": 8.08}, "film": {"formula": "PtS2", "space_group": "P-3m1", "lattice_lengths_A": [3.556, 3.556, 5.094], "face": "(0001)", "cells_in_the_ending": 1, "outer_planes_before_relaxing": "S, Pt at 1.2 Å, S at 2.5 Å", "on_the_relaxed_bare_face": "each element's outermost atom lies at a depth of 0.0 Å for S and 1.2 Å for Pt", "note": "The lattice lengths are the unstrained crystal's, and the bare levels the strained film's.", "hse06_gap_eV": 1.2, "r2scan_rvv10_gap_without_spin_orbit_coupling_eV": 0.73, "spin_orbit_coupling_included": true, "bare_ionisation_energy_eV": 6.04, "bare_electron_affinity_eV": 4.84}, "fit": "7 cells of PtS₂(0001) on 4 of TeO₃(0001), with [1-540] along [11-20], in 82.6 Å² and 249 atoms; the film is strained by +3.8% and +3.8% in the plane and −6.3% along its normal", "values": {"valence_offset_eV": 2.72, "conduction_offset_eV": 0.78, "work_of_separation_J_per_m2": 2.16, "shortest_distance_across_A": 1.47, "interface_dipole_eV": -2.46, "alignment": "staggered (type II), with the lower conduction edge in TeO₃ and the higher valence edge in PtS₂"}, "standard_errors": {}, "definitions": {"valence_offset_eV": "The film's valence edge less the substrate's.", "conduction_offset_eV": "The film's conduction edge less the substrate's.", "work_of_separation_J_per_m2": "The energy to part the interface into two relaxed slabs, with the film still strained.", "shortest_distance_across_A": "The shortest distance between an atom of the substrate and one of the film.", "interface_dipole_eV": "How far joining raises the film's levels against the substrate's, from where a common vacuum level puts them."}, "search": ["the learned potential PET-MAD, with D3's dispersion, relaxed 64 placings of 2 pairs of endings, and has a work of separation of 2.51 J/m² for this one", "TeO₃(0001) is made neutral by a partly filled outer plane, and ends, before relaxing and in 2 cells of its face, in O₃, Te₂ at 1.1 Å, O₆ at 2.2 Å", "PtS₂ ends, before relaxing and in one cell of its face, in S, Pt at 1.2 Å, S at 2.5 Å"], "other_endings": [], "bonding": "shortest distance across 1.47 Å (S–O, the film's atom first); contacts within 1.17 times their covalent radii and 0.7 Å of both atoms' shortest: S–O 7.3 per nm² at 1.47–1.52 Å, Pt–O 1.2 per nm² at 2.10 Å", "structure": {"cell_A": [[-4.883, 8.458, 0.0], [-4.883, -8.458, 0.0], [0.0, 0.0, 57.6]], "symbols": "O O O Te Te O O O O O O Te Te O O O O O O Te Te O O O O O O Te Te O O O O O O Te Te O O O O O O Te Te O O O O O O Te Te O O O O O O Te Te O O O O O O Te Te O O O O O O Te Te O O O O O O Te Te O O O O O O Te Te O O O O O O Te Te O O O O O O Te Te O O O O O O Te Te O O O O O O Te Te O O O O O O Te Te O O O O O O Te Te O O O S Pt S S Pt S S Pt S S Pt S S Pt S S Pt S S Pt S S Pt S S Pt S S Pt S S Pt S S Pt S S Pt S S Pt S S Pt S S Pt S S Pt S S Pt S S Pt S S Pt S S Pt S S Pt S S Pt S S Pt S S Pt S S Pt S S Pt S S Pt S S Pt S S Pt S S Pt S S Pt S S Pt S S Pt S S Pt S", "substrate_atoms": 144, "positions_from_the_learned_potential_A": [[-0.73, 0.32, 7.52], [-4.53, -7.33, 7.32], [-5.44, -2.26, 6.95], [-4.75, -2.86, 8.5], [-7.47, 1.42, 8.49], [-5.72, -1.55, 9.57], [-8.05, -0.12, 9.43], [-5.76, 1.49, 9.51], [-0.87, -1.47, 9.62], [-3.13, -0.13, 9.36], [-3.25, -2.72, 9.69], [-7.31, -1.47, 10.67], [-2.43, -1.38, 10.76], [-6.47, 2.91, 11.75], [-4.15, 1.36, 11.76], [-6.47, -0.1, 11.75], [-4.03, -1.31, 11.78], [-1.7, -2.81, 11.8], [-1.59, -0.03, 11.78], [-7.31, 4.23, 12.9], [-4.9, -0.0, 12.9], [-3.32, -2.93, 13.99], [-5.57, -1.41, 13.99], [-3.32, 0.11, 13.99], [-5.76, 1.3, 13.99], [-8.01, 2.82, 13.99], [-8.2, 0.11, 13.99], [-4.88, -2.82, 15.08], [-7.32, 1.41, 15.08], [-4.01, 1.52, 16.16], [-1.76, 0.0, 16.16], [-4.01, -1.52, 16.16], [-1.56, -2.71, 16.16], [-6.64, 0.0, 16.16], [-6.45, 2.71, 16.16], [-7.32, -1.41, 17.25], [-2.44, -1.41, 17.25], [-8.2, -0.11, 18.34], [-3.13, -2.82, 18.34], [-0.88, -1.3, 18.34], [-3.32, -0.11, 18.34], [-5.57, 1.41, 18.34], [-5.76, -1.3, 18.34], [-2.44, -4.23, 19.42], [-4.88, 0.0, 19.42], [-1.56, 0.11, 20.51], [-6.64, 2.82, 20.51], [-8.89, 1.3, 20.51], [-6.45, 0.11, 20.51], [-4.2, -1.41, 20.51], [-4.01, 1.3, 20.51], [-4.88, -2.82, 21.58], [-7.33, 1.41, 21.58], [-5.7, -1.47, 22.74], [-8.07, 0.02, 22.74], [-5.75, 1.47, 22.75], [-5.73, 6.98, 22.74], [-3.17, 0.02, 22.77], [-3.32, -2.77, 22.77], [-7.33, -1.43, 23.72], [-2.44, -1.41, 23.79], [-6.4, 2.83, 25.02], [-4.12, 1.47, 24.95], [-6.57, -0.07, 24.95], [-3.98, -1.35, 25.06], [-1.72, -2.78, 25.0], [-1.61, -0.14, 25.06], [-7.31, 4.2, 25.95], [-4.94, 0.06, 25.9], [-7.71, -1.55, 27.7], [-7.39, 1.87, 27.69], [-1.37, 1.07, 27.72], [-3.17, -3.91, 7.52], [-2.09, -3.1, 7.32], [-3.0, 1.97, 6.95], [-2.31, 1.37, 8.5], [-5.03, 5.65, 8.49], [-3.27, 2.68, 9.57], [-5.61, 4.11, 9.43], [-3.31, 5.72, 9.51], [-3.31, -5.7, 9.62], [-5.57, -4.36, 9.36], [-5.7, -6.95, 9.69], [-4.87, 2.76, 10.67], [-4.87, -5.61, 10.76], [-8.91, -1.32, 11.75], [-6.59, -2.87, 11.76], [-4.03, 4.13, 11.75], [-6.47, -5.54, 11.78], [-4.14, -7.04, 11.8], [-4.03, -4.25, 11.78], [-9.75, -0.0, 12.9], [-2.46, 4.23, 12.9], [-0.88, 1.3, 13.99], [-3.13, 2.82, 13.99], [-5.76, -4.12, 13.99], [-3.32, 5.53, 13.99], [-5.57, 7.05, 13.99], [-5.76, 4.34, 13.99], [-2.44, 1.41, 15.08], [-4.88, 5.64, 15.08], [-6.45, -2.71, 16.16], [-4.2, -4.23, 16.16], [-1.56, 2.71, 16.16], [-4.01, -6.94, 16.16], [-4.2, 4.23, 16.16], [-4.01, 6.94, 16.16], [-4.88, 2.82, 17.25], [-4.88, -5.64, 17.25], [-5.76, 4.12, 18.34], [-5.57, -7.05, 18.34], [-3.32, -5.53, 18.34], [-5.76, -4.34, 18.34], [-8.01, -2.82, 18.34], [-3.32, 2.93, 18.34], [-0.0, 0.0, 19.42], [-2.44, 4.23, 19.42], [-4.01, -4.12, 20.51], [-4.2, 7.05, 20.51], [-6.45, 5.53, 20.51], [-4.01, 4.34, 20.51], [-1.76, 2.82, 20.51], [-6.45, -2.93, 20.51], [-2.44, 1.41, 21.58], [-4.88, 5.64, 21.57], [-3.27, 2.76, 22.73], [-5.63, 4.26, 22.74], [-3.29, 5.67, 22.71], [-8.17, 2.72, 22.77], [-5.63, -4.22, 22.75], [-0.88, 1.45, 22.76], [-4.87, 2.84, 23.75], [-4.91, -5.65, 23.79], [-8.88, -1.43, 24.89], [-6.57, -2.75, 24.96], [-4.09, 4.17, 25.0], [-6.45, -5.58, 25.04], [-4.18, -7.0, 25.06], [-4.1, -4.33, 25.03], [-9.7, -0.08, 25.97], [-7.35, -4.18, 25.96], [-3.93, 2.86, 27.71], [-5.41, 5.42, 27.61], [-2.72, -2.61, 28.59], [-5.98, -2.02, 50.65], [-6.67, -0.01, 49.48], [-4.58, -0.41, 48.34], [-5.98, -2.02, 45.82], [-6.68, -0.0, 44.68], [-4.58, -0.41, 43.52], [-5.98, -2.02, 41.05], [-6.68, -0.0, 39.9], [-4.58, -0.41, 38.75], [-5.98, -2.02, 36.28], [-6.68, -0.0, 35.13], [-4.58, -0.41, 33.98], [-5.97, -2.04, 31.55], [-6.7, 0.02, 30.38], [-4.68, -0.35, 29.22], [-1.79, 2.81, 50.65], [-7.37, -3.63, 49.48], [-5.28, -4.03, 48.34], [-1.79, 2.82, 45.82], [-7.38, -3.63, 44.68], [-5.28, -4.03, 43.52], [-1.79, 2.82, 41.05], [-7.38, -3.63, 39.9], [-5.28, -4.03, 38.75], [-1.79, 2.82, 36.28], [-7.38, -3.63, 35.13], [-5.28, -4.03, 33.98], [-1.82, 2.8, 31.51], [-7.36, -3.66, 30.29], [-5.37, -4.05, 29.1], [-3.19, -4.44, 50.65], [-3.88, -2.42, 49.48], [-1.79, -2.83, 48.34], [-3.19, -4.43, 45.82], [-3.89, -2.42, 44.68], [-1.79, -2.82, 43.52], [-3.19, -4.43, 41.05], [-3.89, -2.42, 39.9], [-1.79, -2.82, 38.75], [-3.19, -4.43, 36.28], [-3.89, -2.42, 35.13], [-1.79, -2.82, 33.98], [-3.2, -4.36, 31.36], [-4.05, -2.39, 30.26], [-6.14, 5.55, 28.89], [-2.49, -0.81, 50.65], [-3.19, 1.2, 49.48], [-1.09, 0.8, 48.34], [-2.49, -0.81, 45.82], [-3.19, 1.21, 44.68], [-1.1, 0.8, 43.52], [-2.49, -0.81, 41.05], [-3.19, 1.21, 39.9], [-1.1, 0.8, 38.75], [-2.49, -0.81, 36.28], [-3.19, 1.21, 35.13], [-1.1, 0.8, 33.98], [-2.5, -0.92, 31.4], [-3.23, 1.17, 30.38], [-1.18, 0.85, 29.21], [-8.77, 0.4, 50.65], [-4.58, -6.05, 49.48], [-7.37, 2.01, 48.34], [-8.77, 0.4, 45.82], [-4.58, -6.04, 44.68], [-7.37, 2.01, 43.52], [-8.77, 0.4, 41.05], [-4.58, -6.04, 39.9], [-7.37, 2.01, 38.75], [-8.77, 0.4, 36.28], [-4.58, -6.04, 35.13], [-7.37, 2.01, 33.98], [-8.82, 0.44, 31.48], [-4.63, -6.02, 30.27], [-7.4, 1.99, 29.19], [-5.28, 1.61, 50.65], [-5.98, 3.62, 49.48], [-3.88, 3.22, 48.34], [-5.28, 1.61, 45.82], [-5.98, 3.62, 44.68], [-3.89, 3.22, 43.52], [-5.28, 1.61, 41.05], [-5.98, 3.62, 39.9], [-3.89, 3.22, 38.75], [-5.28, 1.61, 36.28], [-5.98, 3.62, 35.13], [-3.89, 3.22, 33.98], [-5.34, 1.64, 31.56], [-5.95, 3.62, 30.23], [-3.89, 3.1, 29.2], [-4.58, 5.23, 50.65], [-5.28, 7.24, 49.48], [-8.07, -1.62, 48.34], [-4.58, 5.23, 45.82], [-5.28, 7.25, 44.68], [-8.07, -1.62, 43.52], [-4.58, 5.23, 41.05], [-5.28, 7.25, 39.9], [-8.07, -1.62, 38.75], [-4.58, 5.23, 36.28], [-5.28, 7.25, 35.13], [-8.07, -1.62, 33.98], [-4.53, 5.24, 31.45], [-5.24, 7.23, 30.19], [-7.94, -1.6, 29.19]], "relaxed_positions_A": [[-0.73, 0.32, 7.52], [-4.53, -7.33, 7.32], [-5.44, -2.26, 6.95], [-4.75, -2.86, 8.5], [-7.47, 1.42, 8.49], [-5.72, -1.55, 9.57], [-8.05, -0.12, 9.43], [-5.76, 1.49, 9.51], [-0.87, -1.47, 9.62], [-3.13, -0.13, 9.36], [-3.25, -2.72, 9.69], [-7.31, -1.47, 10.67], [-2.43, -1.38, 10.76], [-6.47, 2.91, 11.75], [-4.15, 1.36, 11.76], [-6.47, -0.1, 11.75], [-4.03, -1.31, 11.78], [-1.7, -2.81, 11.8], [-1.59, -0.03, 11.78], [-7.31, 4.23, 12.9], [-4.9, -0.0, 12.9], [-3.32, -2.93, 13.99], [-5.57, -1.41, 13.99], [-3.32, 0.11, 13.99], [-5.76, 1.3, 13.99], [-8.01, 2.82, 13.99], [-8.2, 0.11, 13.99], [-4.88, -2.82, 15.08], [-7.32, 1.41, 15.08], [-4.01, 1.52, 16.16], [-1.76, 0.0, 16.16], [-4.01, -1.52, 16.16], [-1.56, -2.71, 16.16], [-6.64, 0.0, 16.16], [-6.45, 2.71, 16.16], [-7.32, -1.41, 17.25], [-2.44, -1.41, 17.25], [-8.2, -0.11, 18.34], [-3.13, -2.82, 18.34], [-0.88, -1.3, 18.34], [-3.32, -0.11, 18.34], [-5.57, 1.41, 18.34], [-5.76, -1.3, 18.34], [-2.44, -4.23, 19.42], [-4.88, 0.0, 19.42], [-1.56, 0.11, 20.51], [-6.64, 2.82, 20.51], [-8.89, 1.3, 20.51], [-6.45, 0.11, 20.51], [-4.2, -1.41, 20.51], [-4.01, 1.3, 20.51], [-4.87, -2.83, 21.6], [-7.32, 1.41, 21.59], [-5.7, -1.5, 22.78], [-8.04, 0.01, 22.7], [-5.76, 1.48, 22.71], [-5.79, 6.89, 22.77], [-3.12, 0.06, 22.67], [-3.33, -2.8, 22.65], [-7.32, -1.4, 23.76], [-2.53, -1.41, 23.86], [-6.35, 2.77, 25.02], [-4.16, 1.35, 24.87], [-6.63, -0.1, 24.98], [-4.18, -1.22, 26.05], [-1.63, -2.9, 25.15], [-1.47, -0.07, 25.23], [-7.29, 4.14, 25.96], [-5.17, 0.28, 26.18], [-7.62, -1.57, 27.78], [-7.44, 1.8, 27.78], [-1.23, 1.17, 27.81], [-3.17, -3.91, 7.52], [-2.09, -3.1, 7.32], [-3.0, 1.97, 6.95], [-2.31, 1.37, 8.5], [-5.03, 5.65, 8.49], [-3.27, 2.68, 9.57], [-5.61, 4.11, 9.43], [-3.31, 5.72, 9.51], [-3.31, -5.7, 9.62], [-5.57, -4.36, 9.36], [-5.7, -6.95, 9.69], [-4.87, 2.76, 10.67], [-4.87, -5.61, 10.76], [-8.91, -1.32, 11.75], [-6.59, -2.87, 11.76], [-4.03, 4.13, 11.75], [-6.47, -5.54, 11.78], [-4.14, -7.04, 11.8], [-4.03, -4.25, 11.78], [-9.75, -0.0, 12.9], [-2.46, 4.23, 12.9], [-0.88, 1.3, 13.99], [-3.13, 2.82, 13.99], [-5.76, -4.12, 13.99], [-3.32, 5.53, 13.99], [-5.57, 7.05, 13.99], [-5.76, 4.34, 13.99], [-2.44, 1.41, 15.08], [-4.88, 5.64, 15.08], [-6.45, -2.71, 16.16], [-4.2, -4.23, 16.16], [-1.56, 2.71, 16.16], [-4.01, -6.94, 16.16], [-4.2, 4.23, 16.16], [-4.01, 6.94, 16.16], [-4.88, 2.82, 17.25], [-4.88, -5.64, 17.25], [-5.76, 4.12, 18.34], [-5.57, -7.05, 18.34], [-3.32, -5.53, 18.34], [-5.76, -4.34, 18.34], [-8.01, -2.82, 18.34], [-3.32, 2.93, 18.34], [0.0, 0.0, 19.42], [-2.44, 4.23, 19.42], [-4.01, -4.12, 20.51], [-4.2, 7.05, 20.51], [-6.45, 5.53, 20.51], [-4.01, 4.34, 20.51], [-1.76, 2.82, 20.51], [-6.45, -2.93, 20.51], [-2.44, 1.41, 21.59], [-4.9, 5.65, 21.62], [-3.27, 2.76, 22.73], [-5.57, 4.22, 22.77], [-3.29, 5.72, 22.7], [-8.16, 2.72, 22.73], [-5.62, -4.24, 22.73], [-0.87, 1.5, 22.77], [-4.85, 2.77, 23.77], [-4.87, -5.63, 23.78], [-8.88, -1.39, 24.86], [-6.6, -2.78, 24.93], [-4.05, 4.06, 25.01], [-6.38, -5.56, 25.04], [-4.09, -6.9, 25.03], [-4.03, -4.3, 24.92], [-9.59, 0.01, 25.98], [-7.31, -4.2, 25.94], [-3.87, 2.83, 27.78], [-5.31, 5.37, 27.74], [-2.61, -2.63, 28.68], [-5.88, -2.03, 50.69], [-6.58, -0.02, 49.52], [-4.49, -0.42, 48.38], [-5.89, -2.03, 45.86], [-6.58, -0.01, 44.71], [-4.49, -0.42, 43.56], [-5.89, -2.03, 41.09], [-6.58, -0.01, 39.94], [-4.49, -0.42, 38.79], [-5.89, -2.03, 36.32], [-6.58, -0.01, 35.17], [-4.49, -0.42, 34.02], [-5.84, -2.06, 31.62], [-6.61, -0.0, 30.44], [-4.58, -0.36, 29.26], [-1.7, 2.8, 50.69], [-7.28, -3.64, 49.52], [-5.19, -4.04, 48.38], [-1.7, 2.81, 45.86], [-7.28, -3.64, 44.71], [-5.19, -4.04, 43.56], [-1.7, 2.81, 41.09], [-7.28, -3.64, 39.94], [-5.19, -4.04, 38.79], [-1.7, 2.81, 36.32], [-7.28, -3.64, 35.17], [-5.19, -4.04, 34.02], [-1.76, 2.79, 31.59], [-7.23, -3.66, 30.36], [-5.25, -4.07, 29.13], [-3.09, -4.45, 50.69], [-3.79, -2.43, 49.52], [-1.7, -2.83, 48.38], [-3.1, -4.44, 45.86], [-3.79, -2.43, 44.71], [-1.7, -2.83, 43.56], [-3.1, -4.44, 41.09], [-3.79, -2.43, 39.94], [-1.7, -2.83, 38.79], [-3.1, -4.44, 36.32], [-3.79, -2.43, 35.17], [-1.7, -2.83, 34.02], [-3.12, -4.35, 31.44], [-3.95, -2.41, 30.29], [-6.04, 5.52, 29.01], [-2.39, -0.82, 50.69], [-3.09, 1.19, 49.52], [-1.0, 0.79, 48.38], [-2.4, -0.82, 45.86], [-3.1, 1.2, 44.71], [-1.0, 0.79, 43.56], [-2.4, -0.82, 41.09], [-3.1, 1.2, 39.94], [-1.0, 0.79, 38.79], [-2.4, -0.82, 36.32], [-3.1, 1.2, 35.17], [-1.0, 0.79, 34.02], [-2.42, -0.94, 31.47], [-3.16, 1.17, 30.44], [-1.09, 0.87, 29.28], [-8.67, 0.39, 50.69], [-4.49, -6.06, 49.52], [-7.28, 2.0, 48.38], [-8.68, 0.39, 45.86], [-4.49, -6.05, 44.71], [-7.28, 2.0, 43.56], [-8.68, 0.39, 41.09], [-4.49, -6.05, 39.94], [-7.28, 2.0, 38.79], [-8.68, 0.39, 36.32], [-4.49, -6.05, 35.17], [-7.28, 2.0, 34.02], [-8.74, 0.41, 31.56], [-4.55, -6.03, 30.37], [-7.36, 1.96, 29.28], [-5.19, 1.6, 50.69], [-5.88, 3.61, 49.52], [-3.79, 3.21, 48.38], [-5.19, 1.6, 45.86], [-5.89, 3.61, 44.71], [-3.79, 3.21, 43.56], [-5.19, 1.6, 41.09], [-5.89, 3.61, 39.94], [-3.79, 3.21, 38.79], [-5.19, 1.6, 36.32], [-5.89, 3.61, 35.17], [-3.79, 3.21, 34.02], [-5.28, 1.64, 31.63], [-5.87, 3.62, 30.31], [-3.8, 3.09, 29.27], [-4.49, 5.22, 50.69], [-5.19, 7.23, 49.52], [-7.98, -1.63, 48.38], [-4.49, 5.22, 45.86], [-5.19, 7.24, 44.71], [-7.98, -1.63, 43.56], [-4.49, 5.22, 41.09], [-5.19, 7.24, 39.94], [-7.98, -1.63, 38.79], [-4.49, 5.22, 36.32], [-5.19, 7.24, 35.17], [-7.98, -1.63, 34.02], [-4.38, 5.2, 31.56], [-5.13, 7.2, 30.28], [-7.84, -1.62, 29.27]], "largest_force_eV_per_A": 0.235}, "notes_on_the_results": {"warnings": ["Alone, the slab of TeO₃ carries a field, by which its bare levels were moved 0.30 eV.", "Alone, the slab of TeO₃ has states deep in its gap, as a face that isn't fully reconstructed does. Its bare levels, the dipole and the work may therefore be far from a real surface's, and so may the line-up where the crystals hardly bond.", "The joined cell has next to no gap in r²SCAN, so the offsets depend on how the states there are filled.", "The joined cell has rearranged, moving an atom of O in TeO₃ by 3.1 Å, and another search could end elsewhere.", "The crystals have begun to react or mix, and the values include that. These atoms have lost at least half of their shortest bonds to their own crystal, and are bonded to the other: 6 O of TeO₃ (from Te to S).", "Alone, the slab of TeO₃ has rearranged, moving an atom of O by 1.7 Å. Its bare levels are that slab's, and the work is measured against it."]}, "run_times": ["structure search with the learned potential PET-MAD and D3 (249 atoms): 999 s on 16 vCPUs (AMD EPYC).", "r²SCAN+rVV10 potentials and edges of a bulk crystal in our DFT code, 2 runs (3 to 8 atoms): 4 to 7 s each on 16 vCPUs (AMD EPYC, Intel Xeon).", "HSE06 band edges of a bulk crystal in our DFT code, 2 runs (3 to 8 atoms): 6 to 11 s each on 16 vCPUs (AMD EPYC, Intel Xeon).", "r²SCAN+rVV10 relaxation of a slab in our DFT code, 3 runs (105 to 249 atoms): 66 to 3,031 s each on 16 vCPUs (Intel Xeon).", "r²SCAN+rVV10 single point of a slab in our DFT code (249 atoms): 560 s on 60 vCPUs (Intel Xeon).", "r²SCAN+rVV10 single point of a slab in our DFT code, 2 runs (105 to 144 atoms): 89 to 247 s each on 16 vCPUs (AMD EPYC, Intel Xeon)."]}